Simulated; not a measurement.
{"formula": "La5Pt6In11", "space_group": "Cmmm", "property": "Bader charges", "method": {"name": "r²SCAN, with Bader's analysis of the density", "program": "our DFT code", "known_error": "In our tests on over 100 crystals, our DFT code's and VASP's mean charges of an element differed by 0.01 e in the median, and by about 0.3 e at most, in perchlorates, where our DFT code's match a calculation with all the electrons."}, "notes": ["Sites are numbered by element in the order of the structure's list, and are given only where an element's atoms differ by 0.05 e or more.", "A Bader charge is not an oxidation state: in a salt it's usually smaller, and in an alloy it also counts how the atoms share the space.", "Our own script averages the atoms' charges, and gives any maximum of the density on a bond between two like atoms of a non-metal or metalloid to those atoms.", "Electrons between the atoms, as in an electride, count as an atom's unless the density has a maximum there.", "The values leave out spin–orbit coupling."], "structure": {"cell": {"a": 15.051, "b": 15.106, "c": 4.557}, "sites": [["La", "2a", 0, 0, 0], ["La", "8q", 0.1376, 0.3276, 0.5], ["Pt", "4i", 0, 0.4006, 0], ["Pt", "8q", 0.0905, 0.1371, 0.5], ["In", "2c", 0.5, 0, 0.5], ["In", "4g", 0.3364, 0, 0], ["In", "4h", 0.2054, 0, 0.5], ["In", "4i", 0, 0.2201, 0], ["In", "8p", 0.1962, 0.1562, 0]], "relaxed_in": "r²SCAN", "starting_structure": "a guess, made by putting other elements into another crystal's structure, and relaxing or resizing it with learned potentials"}, "values": {"mean_charges_e": {"La": 1.52, "Pt": -1.36, "In": 0.05}, "charges_of_unlike_sites_e": {"La1": 1.7, "La2": 1.48, "Pt1": -1.44, "Pt2": -1.32, "In1": 0.27, "In2": -0.15, "In3": 0.13, "In4": 0.35, "In5": -0.09}, "mean_basin_volumes_Å3": {"La": 22.8, "Pt": 25.6, "In": 22.8}}, "ground_state": {"method": "r²SCAN", "program": "our DFT code", "energy_above_hull_meV_per_atom": 9, "magnetic_order": "none"}, "run_times": {"this_property": ["Our DFT code, r²SCAN single point with Bader charges (22 atoms, 192 k-points): 39 s on 16 vCPUs (Intel Xeon)."]}}